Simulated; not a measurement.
{"formula": "CsZn2Br5", "space_group": "P2_1/m", "property": "effective masses", "method": {"name": "r²SCAN+rVV10 without spin–orbit coupling or phonons, as the bare bands' conductivity masses, averaged over each edge's carriers at 300 K", "program": "The DFT code and BoltzTraP2 26.3.1", "known_error": "In our tests against HSE06 with spin–orbit coupling, r²SCAN's mean masses were 8% off for the electrons of 12 semiconductors and 13% off for the holes of nine, which were mostly too light."}, "notes": ["A carrier's mass is the harmonic mean over directions.", "The distance to the next band is the least at one k-point, among the states within 0.1 eV of the edge.", "The remaining notes are on the crystal's structure and ground state.", "The gap of a halide in r²SCAN+rVV10 is typically 25 to 35% too narrow, by our tests."], "structure": {"cell": {"a": 8.05, "b": 6.004, "c": 11.215, "beta": 109.36}, "sites": [["Cs", "2e", 0.0219, 0.25, 0.267], ["Zn", "2e", 0.3812, 0.25, 0.0487], ["Zn", "2e", 0.4623, 0.25, 0.6929], ["Br", "2e", 0.0862, 0.25, 0.9382], ["Br", "2e", 0.16, 0.25, 0.6116], ["Br", "2e", 0.5254, 0.25, 0.2673], ["Br", "2e", 0.5957, 0.25, 0.9375], ["Br", "2e", 0.6947, 0.25, 0.6175]], "relaxed_in": "r²SCAN+rVV10", "starting_structure": "a guess, made by putting other elements into another crystal's structure, and relaxing or resizing it with learned potentials"}, "values": {"electron_mass_mₑ": 0.4, "electron_masses_by_direction_mₑ": {"at 3° from a": 0.34, "at 3° from the normal to the ab plane": 0.43, "along b": 0.44}, "electron_density_of_states_mass_mₑ": 0.39, "effective_density_of_conduction_states_at_300_K_per_cm3": 6.1e+18, "conduction_bottom_at": "Γ", "distance_to_the_next_conduction_band_eV": 0.26, "hole_mass_mₑ": 2.6, "hole_masses_by_direction_mₑ": {"at 8° from c": 1.2, "at 8° from the normal to the bc plane": 4.1, "along b": 10}, "hole_density_of_states_mass_mₑ": 4.0, "effective_density_of_valence_states_at_300_K_per_cm3": 2e+20, "valence_top_at": "Γ", "distance_to_the_next_valence_band_eV": 0.0}, "ground_state": {"method": "r²SCAN+rVV10", "program": "dft", "energy_above_hull_meV_per_atom": 49, "magnetic_order": "none"}, "run_times": {"this_property": ["r²SCAN+rVV10 single point with band energies, 6 runs (16 atoms, 24 k-points): from 14 s (bands at 33 k-points) to 53 s (bands at 320 k-points) on 16 vCPUs (Intel Xeon), summing to 2.9 min.", "BoltzTraP2, band interpolation and Boltzmann transport (16 atoms, 10 bands, 543 irreducible k-points): 11 s on 4 vCPUs (AMD EPYC).", "Together these used 47 vCPU-minutes."]}}